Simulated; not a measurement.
{"formula": "BaPd4As6", "space_group": "C2/c", "property": "plasma frequency and Fermi velocity", "method": {"name": "r²SCAN", "program": "The DFT code and BoltzTraP2 26.3.1", "known_error": "In our tests on 28 metals, its plasma frequencies missed the measured ones by 13% in the median and were mostly too high, most of all in the magnets Fe and FeSn, at 1.7 and 2.6 times the measured."}, "caution": "Some of these results are doubtful; see the notes after them.", "values": {"plasma_frequency_eV": null, "rms_fermi_velocity_1e5_m_per_s": null, "resistivity_times_mean_free_path_1e-16_ohm_m2": null}, "structure": {"cell": {"a": 8.779, "b": 8.402, "c": 12.02, "beta": 90.63}, "sites": [["Ba", "4e", 0, 0.1259, 0.25], ["Pd", "4a", 0, 0, 0], ["Pd", "4b", 0, 0.5, 0], ["Pd", "8f", 0.2057, 0.1994, 0.7504], ["As", "8f", 0.1153, 0.4743, 0.6918], ["As", "8f", 0.131, 0.2459, 0.9475], ["As", "8f", 0.2505, 0.3737, 0.4458]], "relaxed_in": "r²SCAN", "starting_structure": "a guess, made by putting other elements into another crystal's structure, and relaxing or resizing it with learned potentials"}, "ground_state": {"method": "r²SCAN", "program": "dft", "energy_above_hull_meV_per_atom": 0, "magnetic_order": "none"}, "notes_on_the_results": {"notes": ["BoltzTraP2 interpolated the bands from 2566 irreducible k-points. The sums over the Fermi surface are at 300 K, without spin–orbit coupling. The plasma frequency is Drude's, unscreened. All electrons are taken to have one mean free path λ, which isn't calculated. Correlations that make electrons heavier are left out. The figures below failed a check, so they are only a guide, and aren't given as values.", "The plasma frequency is 0.37 eV at 15° from the normal to the ab plane and 0.24 across that direction, with a root mean square of 0.29. The root-mean-square velocity is 2.68 × 10⁵ m/s. On their own k-mesh, these sums have 0.009 states per eV and atom at the Fermi level.", "The resistivity times λ is 1100 × 10⁻¹⁶ Ω m² at 13° from the normal to the ab plane and 2300 across that direction, with a harmonic mean of 1700. A product of over 999 isn't given as a value, since it is only rough, and the k-mesh's noise can make it far too low.", "With under 0.02 states per eV and atom at the Fermi level the sums are unsure, since the k-meshes may miss or misjudge such small pockets of carriers. The valence and conduction bands overlap by next to nothing, if at all, so the number of carriers depends strongly on the temperature.", "The remaining notes are on the crystal's structure and ground state.", "The ground state's bands, in r²SCAN, touch or overlap only slightly, and that functional can close a real gap."]}, "run_times": {"this_property": ["r²SCAN single point with band energies, 13 runs (22 atoms, 100 k-points): from 41 s (bands at 57 k-points) to 2.8 min (bands at 320 k-points) on 16 vCPUs (Intel Xeon), summing to 24 min.", "BoltzTraP2, band interpolation and Boltzmann transport, 5 runs (22 atoms): from 2 s (6 bands, 57 irreducible k-points) to 27 s (7 bands, 2,566 irreducible k-points) on 4 vCPUs (Intel Xeon), summing to 37 s.", "Together these used 6.4 vCPU-hours."]}}